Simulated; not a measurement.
{"formula": "ScSb2S4Br", "space_group": "C2/m", "property": "orbital make-up of the electronic states", "method": {"name": "r²SCAN+rVV10, with Löwdin's projections of the states", "program": "our DFT code", "known_error": "In our tests on 61 crystals, our DFT code and VASP agreed within 0.05 eV on a centre and 1 point on a share nine times in ten, but another choice of orbitals often changes a share by 10 to 60% of itself, and typically moves a centre by 0.1 eV, or by 0.3 for an early metal's d and 0.7 for a metal's p."}, "notes": ["Our DFT code projects the states on free atoms' orbitals, made orthogonal by Löwdin's method, and our own script averages over energy, so counts and shares are approximate.", "A shell's centre is the mean energy of the middle 80% of its filled states, over all its element's atoms, and its marks are the means around their 10% and 90% points. Its count includes its share of the bonds, so a formally empty shell has one too.", "Energies are from the valence-band top, and states are counted down to −17 eV. A shell may have gaps between its marks, so its centre is a mean and needn't be a level. Weight in a distant band can pull a mark far out, and the centre too.", "The shares of the highest filled and the lowest empty state are means over any states that are degenerate with them. Those within 0.3 eV can differ, since a flatter band nearby can outweigh that state.", "The rest of the states lies in shells that aren't named, such as most elements' outer s, or in no orbital, as between the atoms. Most metals' empty p shells aren't projected on, so their neighbours' counts and shares take in part of that weight.", "The d shell of Sc is wide enough to take in part of the neighbours' states, so its weight in the filled states can be too high.", "These states are calculated without spin–orbit coupling, which would split Br 4p and Sb 5p.", "The remaining notes are on the crystal's structure and ground state.", "The gap in r²SCAN+rVV10 is typically 20 to 30% too narrow, by our tests."], "structure": {"cell": {"a": 20.238, "b": 3.82, "c": 11.735, "beta": 119.15}, "sites": [["Sc", "4i", 0.1646, 0, 0.4417], ["Sb", "4i", 0.206, 0, 0.0986], ["Sb", "4i", 0.454, 0, 0.2141], ["S", "4i", 0.0385, 0, 0.2162], ["S", "4i", 0.181, 0, 0.8704], ["S", "4i", 0.2913, 0, 0.6457], ["S", "4i", 0.3983, 0, 0.9735], ["Br", "4i", 0.3931, 0, 0.4637]], "relaxed_in": "r²SCAN+rVV10", "starting_structure": "a guess, made by putting other elements into another crystal's structure, and relaxing or resizing it with learned potentials"}, "values": {"filled_shells": {"Sc 3d": {"electrons_per_atom": 1.6, "centre_eV": null, "lower_mark_eV": null, "upper_mark_eV": -1.2}, "Sb 5s": {"electrons_per_atom": 1.9, "centre_eV": -7.99, "lower_mark_eV": -13.3, "upper_mark_eV": -1.1}, "Sb 5p": {"electrons_per_atom": 2.4, "centre_eV": null, "lower_mark_eV": null, "upper_mark_eV": -1.4}, "S 3p": {"electrons_per_atom": 4.6, "centre_eV": -2.43, "lower_mark_eV": null, "upper_mark_eV": -0.7}, "Br 4p": {"electrons_per_atom": 5.5, "centre_eV": -2.75, "lower_mark_eV": -3.9, "upper_mark_eV": -1.5}}, "shares_within_0.3_eV_of_the_valence_band_top_percent": {"S 3p": 73, "Sb 5s": 13, "Sb 5p": 8, "Br 4p": 2, "Sc 3d": 2, "the rest": 3}, "shares_within_0.3_eV_of_the_conduction_band_bottom_percent": {"Sc 3d": 37, "Sb 5p": 36, "S 3p": 13, "Sb 5s": 1, "Br 4p": 1, "the rest": 12}, "shares_of_the_highest_filled_state_percent": {"S 3p": 74, "Sb 5s": 14, "Sb 5p": 6, "Br 4p": 2, "Sc 3d": 1, "the rest": 2}, "shares_of_the_lowest_empty_state_percent": {"Sb 5p": 61, "S 3p": 12, "Sc 3d": 4, "Sb 5s": 2, "the rest": 19}}, "ground_state": {"method": "r²SCAN+rVV10", "program": "our DFT code", "energy_above_hull_meV_per_atom": 0, "magnetic_order": "none"}, "notes_on_the_results": {"notes": ["Part of Sc 3d lies far down, among the s bands, which pull its lower mark down to −9.2 eV, and can pull its centre too, which comes out at −2.78 eV, so neither is given as a value.", "Part of Sb 5p lies far down, among the s bands, which pull its lower mark down to −12.2 eV, and can pull its centre too, which comes out at −4.29 eV, so neither is given as a value.", "Part of S 3p lies far down, among the s bands, which pull its lower mark down to −5.4 eV, so that isn't given as a value."]}, "run_times": {"this_property": ["Our DFT code, r²SCAN+rVV10 single point with density of states (16 atoms, 7×7×7 k-mesh, 15×15×15 k-mesh for the density of states): 8.1 min on 16 vCPUs (Intel Xeon)."]}}